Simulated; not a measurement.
{"formula": "LiBa3PtO6", "space_group": "R-3c", "property": "magnetocrystalline anisotropy and orbital moments", "method": {"name": "r²SCAN with spin–orbit coupling, by second variation with a local stand-in for r²SCAN's exchange–correlation kernel in the spins' response", "program": "dft", "known_error": "On 20 ferromagnetic metals in our tests, given their measured structures and orders, it had the measured easy direction for 15 and the anisotropy constant within a factor of two for 10, but another order can reverse its sign."}, "notes": ["These values belong to the calculated collinear order, which may well not be the real one, and another order would have others.", "The finest k-mesh has 1,024 points, with 187 empty bands and a smearing of 0.1 eV.", "The remaining notes are on the crystal's structure and ground state.", "Without a U, r²SCAN can turn an insulating oxide or halide with moments into a metal.", "The magnetic orders were compared without spin–orbit coupling, which is strong on Pt, and can change which is lowest.", "r²SCAN can give a metal moments that are too large, or that the real one lacks, and can choose the wrong order."], "caution": "The crystal's structure or ground state is in some doubt; see the notes after the results.", "structure": {"cell": {"a": 10.141, "c": 11.496}, "sites": [["Li", "6a", 0, 0, 0.25], ["Ba", "18e", 0.3576, 0, 0.25], ["Pt", "6b", 0, 0, 0], ["O", "36f", 0.0163, 0.1648, 0.3941]], "relaxed_in": "r²SCAN", "starting_structure": "a guess, made by putting other elements into another crystal's structure, and relaxing or resizing it with learned potentials"}, "values": {"anisotropy_constant_MJ_per_m3": null}, "ground_state": {"method": "r²SCAN", "program": "dft", "energy_above_hull_meV_per_atom": 0, "magnetic_order": "ferromagnetic"}, "notes_on_the_results": {"notes": ["None of the figures below is given as a value, since it is an oxide or a halide that comes out as a metal, which is often false and then spoils the anisotropy.", "Spin–orbit coupling is added to the collinear state by second variation. In r²SCAN the spin moments within atomic spheres are Pt 0.32, O 0.09 μB. The net spin moment gives μ₀M = 0.07 T.", "The easy axis comes out as c. Spins at right angles to it, along a, cost 1.22 meV per magnetic atom more, so K = 1.15 MJ/m³, to within about 0.35 from the k-points and their smearing.", "Orbital moments within atomic spheres, in second variation, with the spins along c and then along a, and positive where parallel to the atom's spin: Pt 0.227 and 0.173; O 0.021 and 0.017 μB.", "The remaining notes are on the crystal's structure and ground state.", "The Pt ions lie on a symmetry axis and, by a rough count from the net moment, may have their d level partly filled. Uniform strains that split it led to no clearly lower state, but no run started from a Jahn–Teller distortion that alternates from ion to ion. So r²SCAN could have missed a gap that needs such a distortion, or an order of the orbitals or charges.", "The ground state's Fermi level lies about 0.3 eV below a gap of about 2.8 eV, with 2 holes between them for every 22 atoms.", "Spin–orbit coupling takes the ground state's largest spin moment from 0.32 to 0.18 μB."]}, "run_times": {"this_property": ["r²SCAN single point with force-theorem magnetic anisotropy, 2 runs (22 atoms, 128 k-points, spin-polarised): 1.7 min and 7.3 min (1,024-point k-mesh for the non-self-consistent bands) on 16 vCPUs (Intel Xeon).", "pymatgen, Ewald sums of magnetic dipoles: 1 s on 4 vCPUs (AMD EPYC).", "Together these used 2.4 vCPU-hours."]}}